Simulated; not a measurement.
{"formula": "Ca2AcNbO6", "space_group": "Pc", "property": "Bader charges", "method": {"name": "r²SCAN, with Bader's analysis of the density", "program": "our DFT code", "known_error": "In our tests on over 100 crystals, our DFT code's and VASP's mean charges of an element differed by 0.01 e in the median, and by about 0.3 e at most, in perchlorates, where our DFT code's match a calculation with all the electrons."}, "notes": ["Sites are numbered by element in the order of the structure's list, and are given only where an element's atoms differ by 0.05 e or more.", "A Bader charge is not an oxidation state: in a salt it's usually smaller, and in an alloy it also counts how the atoms share the space.", "Our own script averages the atoms' charges, and gives any maximum of the density on a bond between two like atoms of a non-metal or metalloid to those atoms.", "The values leave out spin–orbit coupling.", "The remaining notes are on the crystal's structure and ground state.", "In a wide-gap oxide of Ti, V, Nb, Ta, Mo or W, the gap in r²SCAN is typically 0 to 15% below the measured edge of absorption, by our tests."], "structure": {"cell": {"a": 5.738, "b": 5.934, "c": 10.037, "beta": 124.97}, "sites": [["Ca", "2a", 0, 0.1945, 0], ["Ca", "2a", 0.2281, 0.2499, 0.7458], ["Ac", "2a", 0.4652, 0.2954, 0.4931], ["Nb", "2a", 0.7249, 0.2466, 0.2423], ["O", "2a", 0.0506, 0.0585, 0.2919], ["O", "2a", 0.3905, 0.4296, 0.1916], ["O", "2a", 0.4725, 0.0215, 0.6808], ["O", "2a", 0.614, 0.2867, 0.015], ["O", "2a", 0.8626, 0.1998, 0.4741], ["O", "2a", 0.9603, 0.469, 0.8063]], "relaxed_in": "r²SCAN", "starting_structure": "a guess, made by putting other elements into another crystal's structure, and relaxing or resizing it with learned potentials"}, "values": {"mean_charges_e": {"Ca": 1.59, "Ac": 2.27, "Nb": 2.85, "O": -1.38}, "charges_of_unlike_sites_e": {"Ca1": 1.62, "Ca2": 1.56}, "mean_basin_volumes_Å3": {"Ca": 11.8, "Ac": 21.0, "Nb": 8.8, "O": 14.5}}, "ground_state": {"method": "r²SCAN", "program": "our DFT code", "energy_above_hull_meV_per_atom": 0, "magnetic_order": "none"}, "run_times": {"this_property": ["Our DFT code, r²SCAN single point with Bader charges (20 atoms, 150 k-points): 30 s on 16 vCPUs (Intel Xeon)."]}}